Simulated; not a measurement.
{"material": "Pnma YScO₃(110) on P6₃/mmc MoS₂(0001)", "family": "junctions of semiconductors and insulators", "design": {"substrate": "MoS2", "film": "YScO3", "fit": 1}, "method": "One abrupt interface between two stoichiometric slabs in vacuum, at 0 K, with the film strained to the substrate. Each crystal was relaxed beforehand in r²SCAN+rVV10 in VASP. The learned potential PET-MAD ranked its faces and endings, and with D3 chose the arrangement, and but for a ferromagnet set the film's thinning and inner displacements and each slab's far face, which DFT holds as they are. r²SCAN+rVV10 in our DFT code (PAW, 480 eV, dipole correction) relaxed up to 6 Å on each side of the interface, and the same atoms of each slab alone, for up to three pairs of endings. The values are those of the pair with the highest work of separation less what its two cuts cost in the potential. Band edges are those of the unstrained bulk crystals in HSE06, plus any spin–orbit shift from r²SCAN in VASP, lined up by the atoms' potentials in each slab's middle, and followed to the interface along any field there.", "check_against_measurements": {"summary": "The valence offsets were compared with published measurements on 103 pairs, whatever face was measured, and the conduction offsets on 40, many of them derived from measured gaps. They were 0.91 and 0.93 eV off (root mean square). Half of the valence offsets were within 0.38 eV, but 19 missed by over 1 eV, and the worst by 3.9 eV. Sorted afterwards, those with a face that is said to be made neutral by a partly filled plane, or with a warning of a field, did no better than predicting no change, and those with a gap of over 6 eV were about 1.2 eV off. The work and the dipole are unchecked. About a fifth of the library was added after this comparison: most of its magnets, ordered alloys and semimetals, every crystal of over 24 atoms, and those with Pr, Nd or a noble gas.", "properties": {"valence offset": {"bar": "missed, with a mean error in a change of 0.92 eV, against a bar of 0.35 and 1.76 for predicting no change", "least_change_taken_as_resolved": "0.95 eV"}, "conduction offset": {"bar": "missed, with a mean error in a change of 0.70 eV, against a bar of 0.35 and 1.42 for predicting no change", "least_change_taken_as_resolved": "0.95 eV"}}}, "warnings": ["Nothing tests whether the two crystals would react, or whether this interface could be grown. Other faces, endings or oxygen contents can give very different values."], "caution": "Some of these results are doubtful; see the notes after them.", "substrate": {"formula": "MoS2", "space_group": "P6_3/mmc", "lattice_lengths_A": [3.175, 3.175, 12.402], "face": "(0001)", "cells_in_the_ending": 1, "outer_planes_before_relaxing": "S, Mo at 1.6 Å", "hse06_gap_eV": 1.45, "spin_orbit_coupling_included": true, "bare_ionisation_energy_eV": 5.73, "bare_electron_affinity_eV": 4.29}, "film": {"formula": "YScO3", "space_group": "Pnma", "lattice_lengths_A": [5.715, 7.888, 5.417], "face": "(110)", "cells_in_the_ending": 1, "outer_planes_before_relaxing": "Y, O₂ at 0.5 Å, O at 0.9 Å, Sc₂ at 1.5 Å", "hse06_gap_eV": 6.3, "spin_orbit_coupling_included": true, "bare_ionisation_energy_eV": 5.95, "bare_electron_affinity_eV": -0.35}, "fit": "1 cell of YScO₃(110) on 6 of MoS₂(0001), with [001] along [1-100], in 52.4 Å² and 152 atoms; the film is strained by +1.5% and −2.2% in the plane and +0.3% along its normal", "values": {"valence_offset_eV": -0.59, "conduction_offset_eV": 4.26, "work_of_separation_J_per_m2": 0.4, "shortest_distance_across_A": 2.99, "interface_dipole_eV": -0.37, "alignment": "straddling (type I), with the lower conduction edge in MoS₂ and the higher valence edge in MoS₂"}, "standard_errors": {}, "definitions": {"valence_offset_eV": "The film's valence edge less the substrate's.", "conduction_offset_eV": "The film's conduction edge less the substrate's.", "work_of_separation_J_per_m2": "The energy to part the interface into two relaxed slabs, with the film still strained.", "shortest_distance_across_A": "The shortest distance between an atom of the substrate and one of the film.", "interface_dipole_eV": "How far joining raises the film's levels against the substrate's, from where a common vacuum level puts them."}, "search": ["the learned potential PET-MAD, with D3's dispersion, relaxed 32 placings of 2 pairs of endings, and has a work of separation of 0.66 J/m² for this one", "MoS₂ ends, before relaxing and in one cell of its face, in S, Mo at 1.6 Å", "YScO₃ ends, before relaxing and in one cell of its face, in Y, O₂ at 0.5 Å, O at 0.9 Å, Sc₂ at 1.5 Å"], "other_endings": ["in the same DFT with YScO₃ ending in O₂, YO at 0.7 Å, Sc₂ at 1.4 Å, YO at 2.1 Å, which ranks 0.14 J/m² behind: valence offset −1.81 eV, conduction offset +3.05 eV, dipole +0.09 eV and work of separation 0.37 J/m²"], "bonding": "shortest distance across 2.99 Å (Y–S, the film's atom first); contacts within 1.17 times their covalent radii and 0.7 Å of both atoms' shortest: Y–S 5.7 per nm² at 2.99–3.22 Å", "structure": {"cell_A": [[0.0, 5.499, 0.0], [-9.524, 0.0, 0.0], [0.0, 0.0, 56.0]], "symbols": "S Mo S S Mo S S Mo S S Mo S S Mo S S Mo S S Mo S S Mo S S Mo S S Mo S S Mo S S Mo S S Mo S S Mo S S Mo S S Mo S S Mo S S Mo S S Mo S S Mo S S Mo S S Mo S S Mo S S Mo S Y O O O Sc Sc O Y O O O O Y O Sc Sc O Y O O O O Y O Sc Sc O Y O O O O Y O Sc Sc O Y O O O O Y O Sc Sc O Y O O O O Y O Sc Sc O Y O O O O Y O Sc Sc O Y O O O O Y O Sc Sc O O O Y", "substrate_atoms": 72, "positions_from_the_learned_potential_A": [[-4.76, 0.92, 6.82], [-6.35, 1.83, 8.38], [-4.76, 0.92, 9.93], [-6.35, 1.83, 12.98], [-4.76, 0.92, 14.54], [-6.35, 1.83, 16.1], [-4.76, 0.92, 19.19], [-6.35, 1.83, 20.74], [-4.76, 0.92, 22.3], [-6.34, 1.84, 25.32], [-4.77, 0.9, 26.87], [-6.34, 1.83, 28.44], [-6.35, 3.67, 6.82], [-7.94, 4.58, 8.38], [-6.35, 3.67, 9.93], [-7.94, 4.58, 12.98], [-6.35, 3.67, 14.54], [-7.94, 4.58, 16.1], [-6.35, 3.67, 19.19], [-7.94, 4.58, 20.74], [-6.35, 3.67, 22.3], [-7.92, 4.58, 25.32], [-6.34, 3.66, 26.88], [-7.91, 4.58, 28.43], [-1.59, 0.92, 6.82], [-3.18, 1.83, 8.38], [-1.59, 0.92, 9.93], [-3.17, 1.83, 12.98], [-1.59, 0.92, 14.54], [-3.17, 1.83, 16.1], [-1.59, 0.92, 19.19], [-3.17, 1.83, 20.74], [-1.59, 0.92, 22.3], [-3.18, 1.83, 25.3], [-1.57, 0.92, 26.84], [-3.17, 1.84, 28.38], [-3.18, 3.67, 6.82], [-4.76, 4.58, 8.38], [-3.18, 3.67, 9.93], [-4.76, 4.58, 12.98], [-3.17, 3.67, 14.54], [-4.76, 4.58, 16.1], [-3.17, 3.67, 19.19], [-4.76, 4.58, 20.74], [-3.17, 3.67, 22.3], [-4.77, 4.58, 25.31], [-3.17, 3.68, 26.85], [-4.75, 4.58, 28.43], [-7.94, 0.92, 6.82], [-0.0, 1.83, 8.38], [-7.94, 0.92, 9.93], [-0.0, 1.83, 12.98], [-7.94, 0.92, 14.54], [-0.0, 1.83, 16.1], [-7.94, 0.92, 19.19], [-0.0, 1.83, 20.74], [-7.94, 0.92, 22.3], [-9.5, 1.84, 25.31], [-7.92, 0.91, 26.87], [-9.51, 1.84, 28.41], [-0.0, 3.67, 6.82], [-1.59, 4.58, 8.38], [-0.0, 3.67, 9.93], [-1.59, 4.58, 12.98], [-0.0, 3.67, 14.54], [-1.59, 4.58, 16.1], [-0.0, 3.67, 19.19], [-1.59, 4.58, 20.74], [-0.0, 3.67, 22.3], [-1.57, 4.58, 25.3], [-9.5, 3.68, 26.87], [-1.59, 4.59, 28.4], [-2.67, 3.69, 49.18], [-4.61, 2.71, 49.12], [-2.89, 0.28, 49.03], [-0.55, 4.35, 48.7], [-1.09, 0.67, 48.05], [-6.0, 3.5, 48.0], [-2.24, 2.49, 47.44], [-4.09, 1.06, 47.31], [-8.99, 1.55, 47.27], [-7.4, 4.48, 46.88], [-6.12, 1.94, 46.84], [-4.59, 4.37, 46.83], [-9.42, 3.58, 46.71], [-1.84, 5.31, 46.39], [-2.89, 3.62, 45.73], [-7.63, 0.8, 45.92], [-3.9, 1.93, 45.21], [-5.95, 3.52, 44.93], [-1.15, 2.91, 44.89], [-9.05, 5.31, 44.69], [-7.89, 2.5, 44.63], [-6.26, 0.15, 44.41], [-1.49, 0.79, 44.36], [-3.46, 4.68, 44.09], [-4.52, 0.87, 43.51], [-9.28, 3.62, 43.51], [-5.58, 2.57, 42.93], [-7.51, 0.95, 42.63], [-2.77, 1.58, 42.62], [-1.17, 4.67, 42.39], [-9.49, 1.92, 42.32], [-7.92, 4.33, 42.09], [-3.16, 3.71, 42.07], [-5.13, 5.33, 41.79], [-6.16, 3.62, 41.2], [-1.4, 0.87, 41.19], [-7.2, 1.91, 40.6], [-9.16, 3.53, 40.32], [-4.41, 2.91, 40.3], [-2.83, 5.32, 40.07], [-1.62, 2.57, 40.01], [-0.02, 0.16, 39.77], [-4.81, 0.79, 39.76], [-6.74, 4.67, 39.46], [-7.8, 0.87, 38.87], [-3.04, 3.62, 38.88], [-8.85, 2.57, 38.29], [-1.27, 0.95, 37.99], [-6.05, 1.58, 37.98], [-4.45, 4.67, 37.75], [-3.25, 1.92, 37.68], [-1.67, 4.33, 37.45], [-6.44, 3.71, 37.43], [-8.4, 5.33, 37.15], [-9.44, 3.62, 36.56], [-4.68, 0.87, 36.55], [-0.98, 1.93, 35.99], [-2.95, 3.54, 35.7], [-7.7, 2.9, 35.69], [-6.08, 5.24, 35.48], [-4.92, 2.57, 35.42], [-3.28, 0.17, 35.19], [-8.02, 0.77, 35.12], [-0.53, 4.7, 34.87], [-1.55, 0.88, 34.31], [-6.34, 3.54, 34.14], [-2.61, 2.57, 33.7], [-4.54, 0.81, 33.37], [-9.34, 1.63, 33.28], [-7.83, 4.69, 33.23], [-6.57, 1.71, 33.23], [-4.97, 4.28, 32.82], [-0.36, 3.82, 32.75], [-2.23, 5.24, 32.62], [-3.35, 3.4, 32.01], [-7.97, 0.74, 32.05], [-3.93, 1.6, 31.42], [-1.55, 2.96, 31.09], [-9.4, 5.4, 31.06], [-1.83, 0.9, 30.8]], "relaxed_positions_A": [[-4.76, 0.92, 6.82], [-6.35, 1.83, 8.38], [-4.76, 0.92, 9.93], [-6.35, 1.83, 12.98], [-4.76, 0.92, 14.54], [-6.35, 1.83, 16.1], [-4.76, 0.92, 19.19], [-6.35, 1.83, 20.74], [-4.76, 0.92, 22.3], [-6.32, 1.85, 25.38], [-4.74, 0.93, 26.93], [-6.32, 1.84, 28.5], [-6.35, 3.67, 6.82], [-7.94, 4.58, 8.38], [-6.35, 3.67, 9.93], [-7.94, 4.58, 12.98], [-6.35, 3.67, 14.54], [-7.94, 4.58, 16.1], [-6.35, 3.67, 19.19], [-7.94, 4.58, 20.74], [-6.35, 3.67, 22.3], [-7.9, 4.6, 25.38], [-6.32, 3.68, 26.94], [-7.9, 4.59, 28.5], [-1.59, 0.92, 6.82], [-3.18, 1.83, 8.38], [-1.59, 0.92, 9.93], [-3.17, 1.83, 12.98], [-1.59, 0.92, 14.54], [-3.17, 1.83, 16.1], [-1.59, 0.92, 19.19], [-3.17, 1.83, 20.74], [-1.59, 0.92, 22.3], [-3.15, 1.85, 25.36], [-1.55, 0.94, 26.91], [-3.15, 1.85, 28.45], [-3.18, 3.67, 6.82], [-4.76, 4.58, 8.38], [-3.18, 3.67, 9.93], [-4.76, 4.58, 12.98], [-3.17, 3.67, 14.54], [-4.76, 4.58, 16.1], [-3.17, 3.67, 19.19], [-4.76, 4.58, 20.74], [-3.17, 3.67, 22.3], [-4.74, 4.6, 25.37], [-3.15, 3.69, 26.92], [-4.72, 4.6, 28.5], [-7.94, 0.92, 6.82], [-0.0, 1.83, 8.38], [-7.94, 0.92, 9.93], [0.0, 1.83, 12.98], [-7.94, 0.92, 14.54], [0.0, 1.83, 16.1], [-7.94, 0.92, 19.19], [0.0, 1.83, 20.74], [-7.94, 0.92, 22.3], [-9.48, 1.86, 25.37], [-7.9, 0.93, 26.94], [-9.49, 1.86, 28.48], [-0.0, 3.67, 6.82], [-1.59, 4.58, 8.38], [-0.0, 3.67, 9.93], [-1.59, 4.58, 12.98], [0.0, 3.67, 14.54], [-1.59, 4.58, 16.1], [0.0, 3.67, 19.19], [-1.59, 4.58, 20.74], [0.0, 3.67, 22.3], [-1.55, 4.6, 25.36], [-9.49, 3.69, 26.94], [-1.57, 4.6, 28.47], [-2.7, 3.67, 49.24], [-4.64, 2.69, 49.18], [-2.91, 0.26, 49.09], [-0.58, 4.32, 48.76], [-1.12, 0.64, 48.11], [-6.02, 3.47, 48.06], [-2.26, 2.47, 47.5], [-4.12, 1.04, 47.37], [-9.01, 1.52, 47.33], [-7.42, 4.46, 46.94], [-6.14, 1.91, 46.9], [-4.61, 4.35, 46.89], [-9.44, 3.55, 46.77], [-1.86, 5.29, 46.44], [-2.91, 3.6, 45.79], [-7.65, 0.78, 45.98], [-3.93, 1.91, 45.27], [-5.97, 3.5, 44.99], [-1.17, 2.89, 44.95], [-9.08, 5.29, 44.75], [-7.91, 2.48, 44.69], [-6.28, 0.12, 44.47], [-1.51, 0.76, 44.42], [-3.48, 4.65, 44.14], [-4.55, 0.85, 43.57], [-9.31, 3.59, 43.57], [-5.6, 2.55, 42.99], [-7.54, 0.93, 42.69], [-2.8, 1.56, 42.68], [-1.2, 4.65, 42.45], [-9.52, 1.9, 42.38], [-7.94, 4.3, 42.15], [-3.18, 3.69, 42.13], [-5.15, 5.3, 41.85], [-6.18, 3.59, 41.25], [-1.42, 0.85, 41.25], [-7.22, 1.89, 40.66], [-9.19, 3.5, 40.38], [-4.43, 2.89, 40.36], [-2.85, 5.29, 40.13], [-1.64, 2.54, 40.07], [-0.05, 0.14, 39.83], [-4.83, 0.76, 39.82], [-6.77, 4.64, 39.52], [-7.82, 0.85, 38.93], [-3.06, 3.59, 38.93], [-8.88, 2.55, 38.35], [-1.29, 0.93, 38.05], [-6.08, 1.56, 38.04], [-4.48, 4.65, 37.81], [-3.27, 1.9, 37.74], [-1.69, 4.3, 37.51], [-6.46, 3.69, 37.49], [-8.43, 5.3, 37.21], [-9.46, 3.59, 36.61], [-4.7, 0.85, 36.61], [-0.98, 1.9, 36.03], [-2.97, 3.51, 35.77], [-7.73, 2.88, 35.72], [-6.11, 5.23, 35.5], [-4.93, 2.54, 35.43], [-3.32, 0.14, 35.24], [-8.06, 0.75, 35.2], [-0.58, 4.66, 34.92], [-1.59, 0.85, 34.39], [-6.37, 3.53, 34.2], [-2.62, 2.55, 33.74], [-4.58, 0.81, 33.44], [-9.41, 1.59, 33.28], [-7.89, 4.67, 33.3], [-6.61, 1.7, 33.26], [-5.02, 4.28, 32.84], [-0.39, 3.78, 32.83], [-2.25, 5.21, 32.69], [-3.39, 3.41, 32.09], [-7.99, 0.71, 32.14], [-3.94, 1.6, 31.46], [-1.58, 3.0, 31.1], [-9.38, 5.4, 31.02], [-1.81, 0.92, 30.95]], "largest_force_eV_per_A": 0.066}, "notes_on_the_results": {"known_limit": "An outer plane is only partly filled on YScO₃(110) (which keeps O₂ of a plane of YO₃). Such a face's bare levels may be far from a real surface's, and so may the line-up where the crystals hardly bond. The comparison with measurements didn't count these among its partly filled polar planes. Where a line on other endings gives only their values, their warnings weren't printed. Such an ending may have a field, charge in its bands, next to no gap or rearranged atoms, as about half of those in a test of junctions did."}, "run_times": ["structure search with the learned potential PET-MAD and D3 (152 atoms): 215 s on 16 vCPUs (AMD EPYC).", "r²SCAN+rVV10 potentials and edges of a bulk crystal in our DFT code, 2 runs (6 to 20 atoms): 5 to 13 s each on 16 vCPUs (AMD EPYC, Intel Xeon).", "HSE06 band edges of a bulk crystal in our DFT code (6 atoms): 6 s on 16 vCPUs (AMD EPYC).", "HSE06 band edges of a bulk crystal in our DFT code (20 atoms): 14 s on 60 vCPUs (AMD EPYC).", "r²SCAN+rVV10 relaxation of a slab in our DFT code, 5 runs (72 to 152 atoms): 35 to 1,468 s each on 16 vCPUs (AMD EPYC, Intel Xeon).", "r²SCAN+rVV10 single point of a slab in our DFT code, 5 runs (72 to 152 atoms): 23 to 455 s each on 16 vCPUs (AMD EPYC, Intel Xeon)."]}